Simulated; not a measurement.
{"reaction": "MoOCl3F + HF → MoOCl2F2 + HCl", "what": "Protolysis in the gas: the F of HF takes the place of Cl on Mo, and that leaves with its H.", "about": "One reaction of two uncharged molecules in the gas. The first is a precursor for atomic layer or chemical vapour deposition, a fragment of one or the product of its earlier exchanges, and the other a co-reactant, etchant, by-product or radical that it may meet. Such reactions run where doses overlap, and are only analogues of those on a surface. The reaction was listed by rule, so the same pair may react faster in another way, and its molecules may never have been made. Each is taken as a monomer, though some, such as BH3 and many of Al's, dimerise. Formulas show which atoms are joined, and no multiple bonds.", "method": {"program": "PySCF 2.15.1, in Gaussian basis sets with density fitting. Elements beyond Kr have scalar-relativistic core potentials, and lighter ones no relativity.", "search": "The learned potential OrbMol-v2 searched each molecule's shapes, conformers and spins. It sought the path from random guesses with the bonds half made, and by drawing the free molecules together, and followed each saddle down on both sides. Isomers of one complex are taken to interconvert freely.", "structures": "The lowest few forms of each molecule and the lowest path's saddles were relaxed in ωB97X-D3(BJ), in def2-TZVP with def2-SVP on C and H. So were that path's intermediates, and the reactants' complex and the deepest one where the potential binds them by over 34 kJ/mol, in one whole spin. That functional also gave the harmonic vibrations (by finite differences), the dipoles, the Mayer bond orders and the Hirshfeld charges, whose free atoms are spherical, spin-restricted Hartree–Fock ones.", "energies": "Single points on those structures in def2-TZVPD, with no counterpoise correction. ωB97M-V is the main method, and each molecule has the spin that is lowest in it. Open shells are unrestricted, and so is a singlet saddle, pair's complex or molecule with a partly filled d shell, where ωB97X-D3(BJ) finds that lower. Those states were tested for stability only in that functional, from which the others start. The d⁰ molecules of Cr, Ru and Os were tested too, unless a doubt says otherwise, but are taken as open shells only where all four functionals prefer that by 8 kJ/mol or more, since exact exchange favours it. Other singlet molecules are restricted and untested. r²SCAN has no exact exchange, and usually puts barriers too low. Spin–orbit coupling is left out, but for the levels of free O, OH and halogen atoms, which are from separate first-order PBE0 runs in our DFT code.", "CCSD(T)": "On restricted Hartree–Fock orbitals with a frozen core, in def2-TZVPP, plus MP2's change on going to def2-QZVPP. It isn't extrapolated to a complete basis. Transition metals' outer s and p shells, and the d shells of Ga to Br and In to I, are correlated in these valence bases with no counterpoise correction, which overbinds their saddles and complexes (by up to 26 kJ/mol, or 39%, in a few tests in MP2).", "thermal_terms": "Ideal gases at 1 bar, of rigid rotors with unscaled harmonic vibrations, each in one conformer. The entropy of modes under about 100 cm⁻¹ is damped by Grimme's formula. All the methods share these terms.", "rates": "Transition-state theory from the free reactants over each saddle, with Eckart's tunnelling. That is in series with their meeting, as hard spheres 5 Å across, and with the products' parting, by detailed balance with such a meeting (or for a single product, with its falling apart at kT/h). They're forward rates, in the limit of high pressure, with any complex in a steady state. An error of 10 kJ/mol changes one eightfold at 300 °C. The shared entropies' error can be tenfold too, and isn't in the spread."}, "known_errors": ["Against measurements on small molecules, ωB97M-V missed three of our five marks. Its reaction enthalpies are off by 7 kJ/mol on average (8%) in 27 cases with no transition metal, which passed, and by 20 (24%) in 14 with one, which missed. Its 16 rates of abstraction are off threefold on average, which passed. Its 12 other rates are off twentyfold, and their changes between like cases by 106%, which missed. The worst are its only two of transition metals: Ti(NMe2)4 with NH3 is ten million times too slow, for no known reason, and Fe(CO)4 with H2, which changes spin, 20,000 times too fast. Its 20 activation energies are off by 7 kJ/mol (42%), which missed. In that order CCSD(T), which lacks that Ti case, is off by 6%, 16%, elevenfold, eightfold and 21%. Four more cases have no calculated rate. Nearly all the rates are of silanes and germanes, and none is of Mo, W, Ru, Rh or Ir, nor of an exchange between centres, a silylation, an addition to an oxo or a transfer of O.", "In 47 random cases with a rate, most of them small, a separate search from other random starts gave one over ten times higher in 1 (2%), by 300,000 times, and over ten times lower in 2.", "DFT refines only the potential's lowest saddle for a stage, unless that fails. "], "molecules": {"MoOCl3F": {"spin": "singlet", "reacting_bonds": ["Mo–Cl 2.26 Å, order 1.12"], "charges_e": ["Mo +0.89"], "dipole_D": 0.48, "symmetry_number": 1}, "HF": {"spin": "singlet", "reacting_bonds": ["H–F 0.93 Å, order 0.97"], "dipole_D": 1.9, "symmetry_number": 1}, "MoOCl2F2": {"spin": "singlet", "reacting_bonds": ["Mo–F 1.84 Å, order 0.92"], "charges_e": ["Mo +0.96"], "dipole_D": 0.1, "symmetry_number": 2}, "HCl": {"spin": "singlet", "reacting_bonds": ["H–Cl 1.28 Å, order 0.99"], "dipole_D": 1.26, "symmetry_number": 1}}, "reaction_enthalpy_at_298_K_kJ_mol": {"ωB97M-V": -22.8, "PW6B95-D3(BJ)": -13.2, "PBE0-D3(BJ)": -11.6, "r²SCAN-D4": -23.1, "CCSD(T)": -10.6, "range": "12.5 kJ/mol, 77% of their mean size", "signs": "agree"}, "of_which_zero_point_kJ_mol": -3.9, "reaction_entropy_at_298_K_J_mol_K": -4.0, "ωB97M-V_reaction_free_energy_at_1_bar_kJ_mol": {"100 °C": -21.4, "200 °C": -21.0, "300 °C": -20.5, "400 °C": -20.1}, "paths": [{"whole_spin": "singlet", "tries": 192, "path": "The lowest found. A lower one may exist.", "stages": [{"saddle_between": "the reactants' complex and the products' complex, by descents in DFT", "imaginary_mode_cm-1": "490i", "enthalpy_over_the_free_reactants_at_298_K_kJ_mol": {"ωB97M-V": 21.1, "PW6B95-D3(BJ)": 28.1, "PBE0-D3(BJ)": 24.7, "r²SCAN-D4": 10.0, "CCSD(T)": 26.7, "range": "18.1 kJ/mol, 82% of their mean size", "signs": "agree"}, "of_which_zero_point_kJ_mol": -2.1, "entropy_at_298_K_J_mol_K": -148.1, "parting": ["Mo–Cl 2.65 Å, order 0.58", "H–F 1.15 Å, order 0.46"], "forming": ["Mo–F 2.12 Å, order 0.42", "H–Cl 1.57 Å, order 0.47"], "charge_on_the_first_reactants_atoms_e": 0.05, "structure_Å": "Mo 0.00 0.00 0.00; Cl -2.15 -0.05 -0.67; Cl 0.44 -0.20 -2.61; Cl 0.16 2.20 0.13; F 1.81 -0.27 -0.06; O -0.26 -0.48 1.54; F 0.05 -1.98 -0.75; H 0.26 -1.51 -1.77"}], "lowest_complexes_found": [{"what": "the reactants' complex", "enthalpy_over_the_free_reactants_at_298_K_kJ_mol": {"ωB97M-V": -29.2, "PW6B95-D3(BJ)": -25.9, "PBE0-D3(BJ)": -23.1, "r²SCAN-D4": -29.8, "range": "6.7 kJ/mol, 25% of their mean size", "signs": "agree"}, "entropy_at_298_K_J_mol_K": -120.5, "parting": ["Mo–Cl 2.32 Å, order 0.98", "H–F 0.94 Å, order 0.91"], "forming": ["Mo–F 2.59 Å, order 0.18", "H–Cl 2.48 Å, order 0.04"], "charge_on_the_first_reactants_atoms_e": -0.08}]}], "rates": {"°C": [100, 200, 300, 400], "log10_rate_constant_cm3_per_molecule_and_s": {"ωB97M-V": [-17.0, -16.3, -15.7, -15.3], "PW6B95-D3(BJ)": [-18.0, -17.0, -16.4, -15.9], "PBE0-D3(BJ)": [-17.5, -16.7, -16.0, -15.6], "r²SCAN-D4": [-15.5, -15.0, -14.7, -14.5], "CCSD(T)": [-17.8, -16.9, -16.2, -15.8], "range": [2.5, 2.0, 1.7, 1.4]}, "ωB97M-V_log10_chance_per_collision": [-7.7, -7.0, -6.5, -6.2], "ωB97M-V_limited_at_300_°C_by": "a saddle", "ωB97M-V_tunnelling_factor_at_the_highest_saddle": [1.2, 1.1, 1.1, 1.1]}, "run_times": ["search over shapes, conformers and spins, with the learned potential OrbMol-v2, 4 runs (2 to 6 atoms): 10 to 21 s each on 4 vCPUs (AMD EPYC).", "ωB97X-D3(BJ) relaxations and vibrations, and single points in four functionals, in PySCF, 2 runs (6 atoms): 320 to 485 s each on 8 vCPUs (AMD EPYC).", "ωB97X-D3(BJ) relaxations and vibrations, and single points in four functionals, in PySCF, 2 runs (2 atoms): 8 to 10 s each on 4 vCPUs (AMD EPYC).", "search for a reaction's path, with the learned potential OrbMol-v2, 2 runs (8 atoms): 188 to 307 s each on 16 vCPUs (AMD EPYC).", "ωB97X-D3(BJ) saddle search and vibrations, and single points in four functionals, in PySCF (8 atoms): 1,412 s on 8 vCPUs (AMD EPYC).", "ωB97X-D3(BJ) relaxation of a complex, its vibrations, and single points in four functionals, in PySCF (8 atoms): 399 s on 8 vCPUs (AMD EPYC).", "CCSD(T) in a triple-zeta basis, and MP2 in that and a quadruple-zeta one, in PySCF (8 atoms): 1,306 s on 16 vCPUs (AMD EPYC).", "CCSD(T) in a triple-zeta basis, and MP2 in that and a quadruple-zeta one, in PySCF, 2 runs (6 atoms): 659 to 806 s each on 8 vCPUs (AMD EPYC).", "CCSD(T) in a triple-zeta basis, and MP2 in that and a quadruple-zeta one, in PySCF, 2 runs (2 atoms): 4 s each on 4 vCPUs (AMD EPYC)."]}